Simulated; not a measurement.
{"series": "W in place of Cu at the dislocations of Cu", "what_changes": "the dislocation", "about": "These values are gathered from the members' own records, and the series may have further members that aren't given here. A pair of members is compared in the methods that have both. The methods disagree on it if two put it in opposite orders, each by more than any stated margin, and it's otherwise too close to tell if one is within that margin. Signs are counted likewise. A percentage is null where the mean size is within the margin. Agreement between methods doesn't show that they're right.", "quantities": [{"quantity": "the binding energy at the best place found, in eV (positive for attraction)", "methods_and_checks": ["Plane-wave PAW DFT, on periodic arrays of dislocations 1 to 4 nm apart. PBEsol relaxed the structures, or RPBE those of Fe, Co and Ni, and the other methods are single points. This kind of calculation narrowly missed its check against measurements. r²SCAN gave 9 of 13 bindings within a factor of 1.5 (median error 18%), while H in Al, N in Fe, O in Ta and Ag in Al were 36 to 70% too weak. Differences between like cases had 13 of 16 signs right, but a median error of 53%, where 50% was allowed. That covers only the hosts Al, Fe, Ni, Cu, Ag, Ta and W."], "members": [{"member": "1/2⟨110⟩ 60° dislocation", "r²SCAN": 0.14, "RPBE": 0.07}, {"member": "1/2⟨110⟩ edge dislocation", "RPBE": 0.09}]}]}